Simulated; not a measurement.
{"film": "amorphous In–Zn oxide (In:Zn = 1:5)", "defect": "an oxygen vacancy", "series": "Oxygen vacancies in amorphous In–Zn oxide (In:Zn = 1:5), from site to site", "method": "Plane-wave PAW DFT in our DFT code, at the one k-point (¼, ¼, ¼) and at the film's own fixed lattice. r²SCAN found the structures, with the middle of a smooth cutoff at 330 eV in the searches and then at 540 eV. HSE06, DD-PBE0 and HISS are single points at those structures, at 510 eV. DD-PBE0 has 1/ε∞ = 0.253 of exact exchange, by the film's calculated ε∞, and HISS is a double range-separated hybrid. An even number of electrons was relaxed without spin, and then tested for a lower magnetic state in r²SCAN, but in the hybrids only at saddles with a narrow gap. \"HSE06, relaxed\" is no single point, but has each structure converged again in HSE06. At each charge DFT relaxed starting structures about the site, and for a full shell that stayed there a learned potential proposed more. The lowest form at the site was taken, which needn't be the lowest in the cell. Where hops were searched, it then settled, step by step, into any lower minimum that it reaches with its electrons kept, either over less than 0.2 eV or, if that minimum is no hop away, by a way no higher than its lowest hop. Values are for the settled form unless they say otherwise. A vacancy lies at that O site of the perfect film which is left over when all O are matched to those by the least movement, so it can move while trapped electrons stay on some of the same metals. An ionised one often settles at another site, and its main level then includes that move. Annealing, which wasn't done, would let an ionised one find lower sites and the glass close up further about it, and so raise its levels. A hop moves an O or H by over 1.5 Å to another site, or changes what an H is bonded to. It keeps any trapped electrons at every minimum and saddle on its way, and in r²SCAN has a barrier back of at least 0.15 eV. Its barrier is r²SCAN's highest saddle over the start, with no zero-point energy or correction for images. Where it has several, those within 0.1 eV of that one were tested too, and some lower ones, as where its prefactor is large. Its rate adds the waiting time over any of them that lengthens the wait by a quarter or more in some method. An untested one may still be the slowest. A rate is along that one way, and counts no time in any minimum but the start. A hop's end may fall further. A single hop may be undone, so these aren't the activation energies of diffusion. Climbing-image nudged elastic bands (NEBs) ran towards the likeliest neighbouring minima. A saddle was sought at each hump, and any that converged was relaxed down both sides, until saddles, or NEBs with no hump, joined the two ends, or a few rounds had run. The lowest hops found are given, with each sort of end in turn. Rates are from harmonic transition-state theory with quantum modes and no thermal expansion, times Skodje and Truhlar's tunnelling factor for a parabolic barrier. A prefactor is one saddle's rate divided by exp(−barrier/kT), so it includes the zero-point energy, which the barrier leaves out. Every method's rate has r²SCAN's prefactor, in which any other mode within 15 cm⁻¹ of zero counts as 15. The modes are the whole cell's, at the lower cutoff. Structures and charges are r²SCAN's. In, Ga and Zn count as bonded to O within 2.65, 2.35 and 2.5 Å, and to H within 2.45, 2.2 and 2.25. A bond to O is broken or made if it passes that by 0.15 Å on both sides. Coordinates are in Å from the O, the vacant site, the H or the middle of two H.", "film's_making": "The film is modelled by 6 cubic, periodic and stoichiometric cells of 150 atoms, with no surface and no hydrogen of their own. A learned potential cooled each from a melt, at 30 K/ps from 1,900 to 700 K, at no pressure. Most compositions were cooled more slowly, but those like this one then tend to crystallise. 2 more of this film's cells were dropped for beginning to crystallise. r²SCAN relaxed the cells to zero pressure, though a cube keeps a shear stress of about 1 GPa, and aged them: it put a vacancy (neutral, and +2) or a proton at each O, or a hydride beside each metal atom, relaxed, undid that and relaxed again, and kept any form that was over 0.04 eV lower with no O–O or metal–metal bond. A wider search can still find lower ones. A sputtered or ALD film isn't made so, and its structure may differ.", "known_errors": "At 34 sites r²SCAN's search was repeated with twice the effort and another seed. Of their 50 lowest barriers, 37 stayed within 0.05 eV. The rest moved by a median of 24%, and three several-fold, mostly as the defect began in another form. At the full cutoff and with opposite finite differences, 12 hops' r²SCAN prefactors moved by 0.08 of a decade (root mean square; 20%), but the harmonic approximation itself wasn't tested. Converged again in cells eight times as large, in r²SCAN at the lower cutoff, 61 barriers moved by 0.10 eV (root mean square; 12% of their mean), and most where the defect rearranges the film widely. Nine more had saddles whose filled level lay over r²SCAN's conduction edge or within 0.3 eV of it, and at least four of those ionised. Even with their electrons kept at the defect, the nine fell by 25% on average (17% in HSE06 at those structures), and two by over 75%. At the same structures, 31 r²SCAN barriers differed in VASP by 0.05 eV (root mean square; 6%). Against the RPA at the same structures, 36 barriers of defects with H were on average 12% lower in r²SCAN, and 7 to 8% in HSE06 and DD-PBE0, while HISS's scattered by 12%. For 24 of bare vacancies, the root mean square difference was 5% in HSE06 and DD-PBE0, 10% in r²SCAN and 14% in HISS. ", "lab_check": "We found no measured barrier or rate that is known to be this defect's, so these values are unchecked. Models of films' anneals and transistors' drift that were built on like calculations have missed their tests against measurements.", "cell": {"atoms": "In12 Zn60 O78", "side_Å": 12.31, "film's_density_g/cm³": 5.92}, "site": "cell 1, site 131 (InZn3), an O that was chosen at random, apart from its cell's others, but its defect then led to a lower form of the cell, in which it needn't be a typical one", "charges": [{"charge": "+2", "start": {"vacant_O_site_in_the_perfect_film,_which_isn't_the_chosen_one": {"its_metals_(and_how_many_O_each_has)": "Zn at 1.92 Å (4 O), Zn at 1.96 Å (4 O), Zn at 2.02 Å (4 O), Zn at 2.09 Å (4 O)", "Bader_charge_e": -1.28, "electron's_potential_energy_over_the_mean_at_O_eV": 0.08}}, "search": "19 relaxations at neighbouring places, 45 NEBs and 51 saddles", "hops": [{"hop": "the vacancy moves", "saddles_on_the_way": 2, "at_the_highest": "a rearrangement on the way", "film's_change": {"furthest_move": "O by 2.34 Å", "move_over_0.5_Å": "5 O and 2 Zn", "bonds_broken": "5 Zn–O", "bonds_made": "5 Zn–O"}, "saddle": {"its_unstable_mode_moves_most": "O", "moving_O's_metals": "Zn at 1.86 Å (4 O), Zn at 1.90 Å (4 O), Zn at 1.91 Å (4 O)", "atoms_within_3.5_Å_of_the_moving_O_xyz": "O 0.00 0.00 0.00; Zn 1.57 0.25 0.96; Zn -1.85 -0.33 0.29; Zn -0.10 0.07 -1.91; O -2.04 -0.17 -1.66; Zn 0.08 -2.36 1.51; Zn -1.18 2.61 0.12; O 1.09 -0.91 2.49; O 2.49 1.64 -0.02; O -1.80 -2.21 1.05; O 0.16 2.00 -2.31; O -1.86 2.11 1.76; Zn 2.53 -2.18 -0.57; Zn 1.48 2.85 -1.19", "imaginary_wavenumber_cm⁻¹": 136}, "end": {"metals_about_the_emptied_site": "Zn3"}, "end_over_the_start_eV": {"r²SCAN": 0.1, "HSE06": 0.07, "DD-PBE0": 0.08, "HISS": 0.17, "HSE06, relaxed": 0.08}, "barrier_eV": {"r²SCAN": 0.35, "HSE06": 0.33, "DD-PBE0": 0.33, "HISS": 0.33, "HSE06, relaxed": 0.33}, "barrier's_range_across_methods": {"eV": 0.03, "percent_of_their_mean": 8}, "zero-point_change_eV": -0.02, "other_saddles_that_slow_it": [{"over_r²SCAN's_highest_eV": {"r²SCAN": -0.1, "HSE06": -0.1, "DD-PBE0": -0.1, "HISS": 0.0}, "imaginary_wavenumber_cm⁻¹": 102, "zero-point_change_eV": -0.08, "prefactor_THz": {"100 °C": 130.0, "250 °C": 93.0, "400 °C": 82.0}}], "rates": {"100 °C": {"prefactor_THz": 26.0, "log10_of_the_rate_per_second": {"r²SCAN": 8.6, "HSE06": 9.0, "DD-PBE0": 9.0, "HISS": 8.9, "HSE06, relaxed": 8.9}, "range_in_decades": 0.4}, "250 °C": {"prefactor_THz": 25.0, "log10_of_the_rate_per_second": {"r²SCAN": 10.0, "HSE06": 10.2, "DD-PBE0": 10.2, "HISS": 10.1, "HSE06, relaxed": 10.2}, "range_in_decades": 0.3}, "400 °C": {"prefactor_THz": 25.0, "log10_of_the_rate_per_second": {"r²SCAN": 10.7, "HSE06": 10.9, "DD-PBE0": 10.9, "HISS": 10.8, "HSE06, relaxed": 10.9}, "range_in_decades": 0.2}}, "notes": ["Its rates count the other saddle given too, while the barrier and the prefactor beside them are those of r²SCAN's highest alone. A height over it is from single points at both saddles, as the search left them, with spin tested only at a narrow gap. Relaxed HSE06 takes HSE06's."]}, {"hop": "the vacancy moves", "saddles_on_the_way": 3, "at_the_highest": "a rearrangement on the way", "film's_change": {"furthest_move": "O by 2.42 Å", "move_over_0.5_Å": "6 O, 8 Zn and 1 In", "bonds_broken": "1 In–O and 10 Zn–O", "bonds_made": "1 In–O and 11 Zn–O"}, "saddle": {"its_unstable_mode_moves_most": "Zn", "moving_O's_metals": "Zn at 1.91 Å (3 O), Zn at 1.94 Å (4 O), Zn at 1.94 Å (5 O)", "atoms_within_3.5_Å_of_the_moving_O_xyz": "O 0.00 0.00 0.00; Zn 0.15 -0.79 1.73; Zn -1.75 -0.26 -0.79; Zn 0.85 1.69 -0.46; O -1.04 -0.76 -2.54; Zn 0.72 -1.81 -2.11; Zn -1.35 1.58 1.98; O 0.10 2.54 1.39; O -1.48 -0.29 2.51; O 1.08 1.38 -2.52; O 2.96 0.99 -0.32; O 1.87 -1.52 2.13; Zn 3.04 -0.36 1.05; O -2.94 -1.30 0.39; Zn 1.31 -3.07 0.90", "imaginary_wavenumber_cm⁻¹": 50}, "end": {"metals_about_the_emptied_site": "Zn4"}, "end_over_the_start_eV": {"r²SCAN": -0.38, "HSE06": -0.32, "DD-PBE0": -0.31, "HISS": -0.03, "HSE06, relaxed": -0.31}, "barrier_eV": {"r²SCAN": 0.8, "HSE06": 0.84, "DD-PBE0": 0.85, "HISS": 0.98, "HSE06, relaxed": 0.85}, "barrier's_range_across_methods": {"eV": 0.18, "percent_of_their_mean": 21}, "zero-point_change_eV": -0.08, "other_saddles_that_slow_it": [{"over_r²SCAN's_highest_eV": {"r²SCAN": -0.01, "HSE06": -0.02, "DD-PBE0": -0.02, "HISS": -0.01}, "imaginary_wavenumber_cm⁻¹": 55, "zero-point_change_eV": -0.08, "prefactor_THz": {"100 °C": 180.0, "250 °C": 140.0, "400 °C": 120.0}}, {"over_r²SCAN's_highest_eV": {"r²SCAN": -0.22, "HSE06": -0.24, "DD-PBE0": -0.25, "HISS": -0.38}, "imaginary_wavenumber_cm⁻¹": 71, "zero-point_change_eV": -0.02, "prefactor_THz": {"100 °C": 10.0, "250 °C": 10.0, "400 °C": 10.0}}], "rates": {"100 °C": {"prefactor_THz": 190.0, "log10_of_the_rate_per_second": {"r²SCAN": 3.3, "HSE06": 2.7, "DD-PBE0": 2.6, "HISS": 0.7, "HSE06, relaxed": 2.6}, "range_in_decades": 2.5}, "250 °C": {"prefactor_THz": 140.0, "log10_of_the_rate_per_second": {"r²SCAN": 6.2, "HSE06": 5.8, "DD-PBE0": 5.7, "HISS": 4.4, "HSE06, relaxed": 5.7}, "range_in_decades": 1.8}, "400 °C": {"prefactor_THz": 130.0, "log10_of_the_rate_per_second": {"r²SCAN": 7.8, "HSE06": 7.5, "DD-PBE0": 7.5, "HISS": 6.5, "HSE06, relaxed": 7.4}, "range_in_decades": 1.3}}, "notes": ["Its rates count the other saddles given too, while the barrier and the prefactor beside them are those of r²SCAN's highest alone. A height over it is from single points at both saddles, as the search left them, with spin tested only at a narrow gap. Relaxed HSE06 takes HSE06's."]}, {"hop": "the vacancy moves", "saddles_on_the_way": 1, "film's_change": {"furthest_move": "O by 2.36 Å", "move_over_0.5_Å": "8 O and 1 Zn", "bonds_broken": "2 In–O and 4 Zn–O", "bonds_made": "8 Zn–O"}, "saddle": {"its_unstable_mode_moves_most": "O", "moving_O's_metals": "Zn at 1.90 Å (3 O), Zn at 2.04 Å (5 O), In at 2.06 Å (5 O)", "atoms_within_3.5_Å_of_the_moving_O_xyz": "O 0.00 0.00 0.00; Zn -0.99 0.10 -1.61; Zn -0.07 0.56 1.96; In 2.02 0.38 0.07; O 1.37 -1.10 2.16; Zn -0.08 -2.87 0.19; O -2.71 -0.59 -0.98; O -2.09 1.24 1.68; O 1.79 1.56 1.80; Zn -1.48 2.62 0.07; Zn -2.94 -0.42 1.05; O 2.55 1.41 -1.65; O -0.33 0.06 -3.33", "imaginary_wavenumber_cm⁻¹": 94}, "end": {"metals_about_the_emptied_site": "InZn3"}, "end_over_the_start_eV": {"r²SCAN": 0.68, "HSE06": 0.66, "DD-PBE0": 0.67, "HISS": 0.82, "HSE06, relaxed": 0.66}, "barrier_eV": {"r²SCAN": 1.35, "HSE06": 1.35, "DD-PBE0": 1.37, "HISS": 1.53, "HSE06, relaxed": 1.36}, "barrier's_range_across_methods": {"eV": 0.18, "percent_of_their_mean": 13}, "zero-point_change_eV": -0.08, "rates": {"100 °C": {"prefactor_THz": 550.0, "log10_of_the_rate_per_second": {"r²SCAN": -3.5, "HSE06": -3.6, "DD-PBE0": -3.7, "HISS": -6.0, "HSE06, relaxed": -3.6}, "range_in_decades": 2.4}, "250 °C": {"prefactor_THz": 420.0, "log10_of_the_rate_per_second": {"r²SCAN": 1.6, "HSE06": 1.6, "DD-PBE0": 1.5, "HISS": -0.2, "HSE06, relaxed": 1.5}, "range_in_decades": 1.7}, "400 °C": {"prefactor_THz": 380.0, "log10_of_the_rate_per_second": {"r²SCAN": 4.5, "HSE06": 4.4, "DD-PBE0": 4.3, "HISS": 3.1, "HSE06, relaxed": 4.4}, "range_in_decades": 1.4}}}]}, {"charge": "0", "start": {"vacant_O_site_in_the_perfect_film": {"its_metals_(and_how_many_O_each_has)": "Zn at 1.93 Å (4 O), Zn at 1.97 Å (4 O), Zn at 2.00 Å (5 O), In at 2.18 Å (6 O)", "Bader_charge_e": -1.29, "electron's_potential_energy_over_the_mean_at_O_eV": -0.0}, "trapped_electrons": {"of_the_highest_filled_level": "Zn with 3 O has 13% (and gains 0.39 e), Zn with 3 O has 13% (and gains 0.40 e), In with 5 O has 4% (and gains 0.20 e)", "closest_of_those_metals": "Zn–Zn at 2.58 Å, against 3.06 in the perfect film"}}, "search": "13 relaxations at neighbouring places, 14 NEBs and 12 saddles", "ionising": "It can give electrons to the conduction band. In r²SCAN the lowest such way found has its top 0.05 eV over the start. That is only an upper bound, and has no rate, since the band lies well over its true edge at this k-point. That way is lower than any hop that was found at this charge, so in r²SCAN it would probably ionise first.", "hops": [{"hop": "the vacancy moves", "saddles_on_the_way": 1, "film's_change": {"furthest_move": "O by 2.99 Å", "move_over_0.5_Å": "1 O and 1 Zn", "bonds_broken": "3 Zn–O", "bonds_made": "1 In–O and 2 Zn–O"}, "saddle": {"its_unstable_mode_moves_most": "O", "moving_O's_metals": "Zn at 1.88 Å (3 O), Zn at 1.90 Å (3 O), Zn at 1.98 Å (4 O)", "atoms_within_3.5_Å_of_the_moving_O_xyz": "O 0.00 0.00 0.00; Zn 1.00 -0.73 -1.42; Zn 0.16 1.87 -0.27; Zn -1.01 -0.64 1.57; Zn -2.25 -0.63 -0.89; O -0.30 0.98 2.49; O -1.53 2.53 0.26; O 2.54 -1.51 -0.49; Zn 1.64 1.07 2.49; Zn -0.70 -2.61 -1.74; O -3.09 -0.52 1.01", "imaginary_wavenumber_cm⁻¹": 126}, "end": {"trapped_electrons": {"of_the_highest_filled_level": "Zn with 3 O has 14% (and gains 0.45 e), Zn with 3 O has 14% (and gains 0.51 e), Zn with 3 O has 8% (and gains 0.24 e)", "closest_of_those_metals": "Zn–Zn at 2.55 Å, against 2.76 in the perfect film"}, "metals_about_the_emptied_site": "Zn4"}, "end_over_the_start_eV": {"r²SCAN": 0.17, "HSE06": 0.21, "DD-PBE0": 0.19, "HISS": 0.05, "HSE06, relaxed": 0.21}, "barrier_eV": {"r²SCAN": 1.36, "HSE06": 1.5, "DD-PBE0": 1.51, "HISS": 1.55, "HSE06, relaxed": 1.5}, "barrier's_range_across_methods": {"eV": 0.19, "percent_of_their_mean": 13}, "zero-point_change_eV": 0.02, "rates": {"100 °C": {"prefactor_THz": 3.6, "log10_of_the_rate_per_second": {"HSE06": -7.7, "DD-PBE0": -7.8, "HISS": -8.3, "HSE06, relaxed": -7.7}, "range_in_decades": 0.6}, "250 °C": {"prefactor_THz": 4.2, "log10_of_the_rate_per_second": {"HSE06": -1.9, "DD-PBE0": -1.9, "HISS": -2.3, "HSE06, relaxed": -1.8}, "range_in_decades": 0.5}, "400 °C": {"prefactor_THz": 4.4, "log10_of_the_rate_per_second": {"HSE06": 1.4, "DD-PBE0": 1.3, "HISS": 1.1, "HSE06, relaxed": 1.4}, "range_in_decades": 0.4}}, "notes": ["At the saddle, in r²SCAN, the highest filled level lies over the conduction edge or within 0.3 eV of it, so in a larger cell the band may take its electrons."]}], "notes": ["At the start, in r²SCAN, the highest filled level lies over the conduction edge or within 0.3 eV of it, so in a larger cell the band may take its electrons."]}], "note_on_the_runs": "A run of rough relaxations has up to four, with the time of all and the steps of the longest.", "run_times": ["rough r²SCAN relaxations of a search, in our DFT code, 10 runs (149 atoms): 74 to 1,190 s each on 4 vCPUs (AMD EPYC, Intel Xeon).", "rough r²SCAN bands, with their saddles and descents, in our DFT code, 59 runs (149 atoms): 152 to 3,643 s each on 4 vCPUs (AMD EPYC, Intel Xeon).", "r²SCAN saddle search and single point, in our DFT code, 4 runs (149 atoms): 141 to 252 s each on 8 vCPUs (AMD EPYC, Intel Xeon).", "single points in HSE06, DD-PBE0, HISS, with the search for lower states, in our DFT code, 8 runs (149 atoms): 41 to 96 s each on one H100.", "HSE06 saddle search and single point, in our DFT code, 4 runs (149 atoms): 23 to 34 s each on one H100.", "r²SCAN relaxation and single point, in our DFT code, 5 runs (149 atoms): 121 to 550 s each on 8 vCPUs (AMD EPYC, Intel Xeon).", "HSE06 relaxation and single point, in our DFT code, 4 runs (149 atoms): 21 to 26 s each on one H100.", "the whole cell's rough r²SCAN force constants, by finite differences, in our DFT code, 9 runs (149 atoms): 138 to 173 s each on one H100.", "single points in r²SCAN, HSE06, DD-PBE0, HISS, with the search for lower states, in our DFT code, 5 runs (149 atoms): 36 to 47 s each on one H100."]}